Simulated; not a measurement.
{"series": "Adsorption of compounds of W on fluorinated bixbyite In₂O₃(111), with 3.4 bridging F per nm²", "what_changes": "the ligands", "about": "These values are gathered from the members' own records, and the series may have further members that aren't given here. A pair of members is compared in the methods that have both. The methods disagree on it if two put it in opposite orders, each by more than any stated margin, and it's otherwise too close to tell if one is within that margin. Signs are counted likewise. A percentage is null where the mean size is within the margin. Agreement between methods doesn't show that they're right.", "quantities": [{"quantity": "adsorption energy, in eV", "methods_and_checks": ["Plane-wave PAW DFT, with one adsorbate in a periodic slab's cell. A learned potential proposed the poses, r²SCAN+rVV10 relaxed the best, and the other functionals took its lowest structure, which they relaxed again on metals and left as it was elsewhere, so another form may be lower in them. Each value is for the lowest structure found in which the adsorbate stays whole, counted from the clean slab and the free adsorbate, and is negative for binding. A member that reacted in every start, or in effect in its lowest structure, is missing. Reactions weren't searched for and no barrier was calculated, so a member with no remark on a lower product may be only metastable too. Members can also differ in their cell, as each one's coverage shows, and unlike surfaces in their slab's thickness and in how fully they're ended."], "members": [{"member": "WCl5", "note": "0.6 per nm²; W bonded to the surface's O at 1.75 Å, with 1 W–Cl bond much stretched, with 3 In–O and 1 In–F bonds of the slab opened; its class is unchecked against measurements; its own record has a doubt", "r²SCAN+rVV10": -3.19, "rev-vdW-DF2": -2.76, "RPBE-D3": -2.59, "HSE06-D3": -3.42}, {"member": "WF6", "note": "0.6 per nm²; W bonded to the surface's O at 1.88 Å, with 1 In–O bond of the slab opened; the search also met a lower product of a reaction, at -2.15 eV in r²SCAN+rVV10; its class is unchecked against measurements", "r²SCAN+rVV10": -1.66, "rev-vdW-DF2": -0.87, "RPBE-D3": -0.35, "HSE06-D3": -1.5, "ωB97M-V": -1.62}, {"member": "W(CO)6", "note": "0.6 per nm²; O partly bonded to the surface's In at 2.60 Å; its class is unchecked against measurements", "r²SCAN+rVV10": -0.72, "rev-vdW-DF2": -0.47, "RPBE-D3": -0.53, "HSE06-D3": -0.81, "ωB97M-V": -0.74}, {"member": "W(NtBu)2(NMe2)2", "note": "0.6 per nm²; W bonded to the surface's F at 2.23 Å, with 1 In–O and 1 In–F bonds of the slab opened; its class is unchecked against measurements", "r²SCAN+rVV10": -2.43, "rev-vdW-DF2": -1.66, "RPBE-D3": -1.33, "HSE06-D3": -2.26, "ωB97M-V": -2.59}], "agreement": {"margin": 0.05, "all methods": {"on_each_member's_sign": {"agree": 4, "disagree": 0}, "on_each_pair's_order": {"agree": 5, "disagree": 1}}, "rev-vdW-DF2 against r²SCAN+rVV10": {"on_each_member's_sign": {"agree": 4, "disagree": 0}, "on_each_pair's_order": {"agree": 6, "disagree": 0}, "mean_difference": 0.56, "mean_absolute_difference_as_percent_of_the_mean_size": 28.0, "mean_absolute_difference_in_changes_between_members_as_percent_of_their_mean_size": 24.0}, "RPBE-D3 against r²SCAN+rVV10": {"on_each_member's_sign": {"agree": 4, "disagree": 0}, "on_each_pair's_order": {"agree": 5, "disagree": 1}, "mean_difference": 0.8, "mean_absolute_difference_as_percent_of_the_mean_size": 40.0, "mean_absolute_difference_in_changes_between_members_as_percent_of_their_mean_size": 47.2}, "HSE06-D3 against r²SCAN+rVV10": {"on_each_member's_sign": {"agree": 4, "disagree": 0}, "on_each_pair's_order": {"agree": 6, "disagree": 0}, "mean_difference": 0.0025, "mean_absolute_difference_as_percent_of_the_mean_size": 8.1, "mean_absolute_difference_in_changes_between_members_as_percent_of_their_mean_size": 17.7}, "ωB97M-V against r²SCAN+rVV10": {"on_each_member's_sign": {"agree": 3, "disagree": 0}, "on_each_pair's_order": {"agree": 3, "disagree": 0}, "mean_difference": -0.0467, "mean_absolute_difference_as_percent_of_the_mean_size": 4.6, "mean_absolute_difference_in_changes_between_members_as_percent_of_their_mean_size": 11.7}}}]}